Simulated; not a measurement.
{"material": "R-3m BaNiF₆(11-20) on P2₁/c ZrO₂(11-1)", "family": "junctions of semiconductors and insulators", "design": {"substrate": "ZrO2", "film": "BaNiF6", "fit": 1}, "method": "One abrupt interface between two stoichiometric slabs in vacuum, at 0 K, with the film strained to the substrate. Indices are on the axes of each space group's standard setting. Each crystal was relaxed beforehand in r²SCAN+rVV10 in VASP. The learned potential PET-MAD ranked its faces and endings, and with D3 chose the arrangement, and but for magnetic metals and some other magnets set the film's thinning and inner displacements and each slab's far face, which DFT holds as they are. r²SCAN+rVV10 in our DFT code (PAW, 480 eV, dipole correction) relaxed up to 6 Å on each side of the interface, and the same atoms of each slab alone, for up to three pairs of endings. The values are those of the pair with the highest work of separation less the cost of its two cuts, which is the potential's less what the bare slabs gain in DFT. Band edges are those of the unstrained bulk crystals in HSE06, plus any spin–orbit shift from r²SCAN in VASP, lined up by the atoms' potentials in each slab's middle, and followed to the interface along any field there.", "check_against_measurements": {"summary": "The valence offsets were compared with published measurements on 103 pairs, whatever face was measured, and the conduction offsets on 40, many of them derived from measured gaps. They were 0.91 and 0.93 eV off (root mean square). Half of the valence offsets were within 0.38 eV, but 19 missed by over 1 eV, and the worst by 3.9 eV. Sorted afterwards, those with a face that is said to be made neutral by a partly filled plane, or with a warning of a field, did no better than predicting no change, and those with a gap of over 6 eV were about 1.2 eV off. The work and the dipole are unchecked. About a fifth of the library was added after this comparison: most of its magnets, ordered alloys and semimetals, every crystal of over 24 atoms, and those with Pr, Nd or a noble gas.", "properties": {"valence offset": {"bar": "missed, with a mean error in a change of 0.92 eV, against a bar of 0.35 and 1.76 for predicting no change", "least_change_taken_as_resolved": "0.95 eV"}, "conduction offset": {"bar": "missed, with a mean error in a change of 0.70 eV, against a bar of 0.35 and 1.42 for predicting no change", "least_change_taken_as_resolved": "0.95 eV"}}}, "warnings": ["Nothing tests how far the two crystals would react in time, or whether this interface could be grown. Other faces, endings or oxygen contents can give very different values."], "caution": "Some of these results are doubtful; see the notes after them.", "substrate": {"formula": "ZrO2", "space_group": "P2_1/c", "lattice_lengths_A": [5.141, 5.22, 5.318], "face": "(11-1)", "cells_in_the_ending": 1, "outer_planes_before_relaxing": "O, O₂ at 0.5 Å, Zr₂O at 1.0 Å, Zr₂O at 1.4 Å", "on_the_relaxed_bare_face": "each element's outermost atom lies at a depth of 0.0 Å for O and 0.9 Å for Zr", "hse06_gap_eV": 5.2, "r2scan_rvv10_gap_without_spin_orbit_coupling_eV": 4.13, "spin_orbit_coupling_included": true, "bare_ionisation_energy_eV": 7.84, "bare_electron_affinity_eV": 2.64}, "film": {"formula": "BaNiF6", "space_group": "R-3m", "lattice_lengths_A": [7.248, 7.248, 6.913], "face": "(11-20)", "cells_in_the_ending": 1, "outer_planes_before_relaxing": "F₂, BaNiF₂ at 1.2 Å, F₂ at 2.5 Å", "on_the_relaxed_bare_face": "each element's outermost atom lies at a depth of 0.0 Å for F, 1.2 Å for Ni and 1.3 Å for Ba", "note": "The lattice lengths are the unstrained crystal's, and the bare levels the strained film's.", "hse06_gap_eV": 3.98, "r2scan_rvv10_gap_without_spin_orbit_coupling_eV": 2.13, "spin_orbit_coupling_included": true, "bare_ionisation_energy_eV": 10.62, "bare_electron_affinity_eV": 6.64}, "fit": "3 cells of BaNiF₆(11-20) on 2 of ZrO₂(11-1), with [0001] along [101], in 89.0 Å² and 264 atoms; the film is strained by +4.8% and −2.2% in the plane and −1.1% along its normal", "values": {"valence_offset_eV": -2.68, "conduction_offset_eV": -3.9, "work_of_separation_J_per_m2": 0.8, "shortest_distance_across_A": 2.24, "interface_dipole_eV": 0.1, "alignment": "staggered (type II), with the lower conduction edge in BaNiF₆ and the higher valence edge in ZrO₂"}, "standard_errors": {}, "definitions": {"valence_offset_eV": "The film's valence edge less the substrate's.", "conduction_offset_eV": "The film's conduction edge less the substrate's.", "work_of_separation_J_per_m2": "The energy to part the interface into two relaxed slabs, with the film still strained.", "shortest_distance_across_A": "The shortest distance between an atom of the substrate and one of the film.", "interface_dipole_eV": "How far joining raises the film's levels against the substrate's, from where a common vacuum level puts them."}, "search": ["the learned potential PET-MAD, with D3's dispersion, relaxed 32 placings, and has a work of separation of 1.11 J/m² for this one", "ZrO₂ ends, before relaxing and in one cell of its face, in O, O₂ at 0.5 Å, Zr₂O at 1.0 Å, Zr₂O at 1.4 Å", "BaNiF₆ ends, before relaxing and in one cell of its face, in F₂, BaNiF₂ at 1.2 Å, F₂ at 2.5 Å"], "other_endings": [], "bonding": "shortest distance across 2.24 Å (F–Zr, the film's atom first); contacts within 1.17 times their covalent radii and 0.7 Å of both atoms' shortest: F–Zr 5.6 per nm² at 2.24–2.47 Å, Ba–O 3.4 per nm² at 2.66–3.16 Å", "structure": {"cell_A": [[6.774, 0.0, 0.0], [-0.273, 13.133, 0.0], [0.0, 0.0, 50.4]], "symbols": "O O O Zr O Zr Zr O Zr O O O O O O Zr O Zr Zr O Zr O O O O O O Zr O Zr Zr O Zr O O O O O O Zr O Zr Zr O Zr O O O O O O Zr O Zr Zr O Zr O O O O O O Zr O Zr Zr O Zr O O O O O O Zr O Zr Zr O Zr O O O O O O Zr O Zr Zr O Zr O O O O O O Zr O Zr Zr O Zr O O O O O O Zr O Zr Zr O Zr O O O O O O Zr O Zr Zr O Zr O O O O O O Zr O Zr Zr O Zr O O O F F Ba Ni F F F F F F Ba Ni F F F F F F Ba Ni F F F F F F Ba Ni F F F F F F Ba Ni F F F F F F Ba Ni F F F F F F Ba Ni F F F F F F Ba Ni F F F F F F Ba Ni F F F F F F Ba Ni F F F F F F Ba Ni F F F F F F Ba Ni F F F F F F Ba Ni F F F F F F Ba Ni F F F F F F Ba Ni F F F F", "substrate_atoms": 144, "positions_from_the_learned_potential_A": [[4.4, 2.14, 6.95], [1.41, 1.27, 7.4], [6.15, 4.51, 7.49], [6.16, 2.23, 7.84], [6.01, 0.11, 7.88], [4.51, 5.89, 8.12], [1.16, 5.18, 8.4], [3.12, 4.3, 8.1], [3.01, 2.24, 8.38], [3.23, 0.07, 8.91], [1.01, 3.2, 9.1], [4.98, 2.36, 9.45], [4.26, 6.18, 10.09], [1.47, 5.46, 10.48], [2.77, 2.03, 10.67], [6.24, 6.39, 11.02], [6.05, 4.34, 11.17], [1.25, 3.4, 11.26], [4.73, 2.78, 11.44], [6.7, 1.85, 11.57], [2.96, 6.4, 11.71], [3.22, 4.19, 12.04], [4.5, 0.75, 12.22], [4.93, 6.53, 12.6], [1.03, 3.82, 13.28], [4.98, 3.03, 13.66], [2.74, 6.17, 13.85], [2.99, 3.96, 14.18], [2.79, 1.92, 14.33], [4.75, 1.02, 14.44], [1.48, 0.35, 14.6], [-0.09, 6.01, 14.71], [6.49, 3.98, 14.86], [-0.03, 1.76, 15.19], [4.5, 4.9, 15.38], [1.68, 4.11, 15.76], [4.55, 1.4, 16.45], [1.73, 0.62, 16.82], [6.26, 3.75, 17.01], [6.51, 1.54, 17.35], [2.79, 6.07, 17.5], [4.75, 5.17, 17.61], [1.48, 4.5, 17.77], [3.44, 3.6, 17.87], [3.24, 1.56, 18.03], [-0.03, 5.91, 18.36], [1.25, 2.48, 18.55], [5.2, 1.7, 18.93], [4.55, 5.55, 19.61], [1.72, 4.75, 19.97], [3.02, 1.35, 20.16], [6.51, 5.69, 20.51], [6.31, 3.66, 20.68], [1.49, 2.75, 20.83], [4.99, 2.08, 20.99], [0.18, 1.18, 21.0], [3.2, 5.72, 21.18], [3.47, 3.47, 21.55], [4.77, 0.07, 21.74], [5.17, 5.9, 22.03], [1.26, 3.1, 22.82], [5.3, 2.27, 23.18], [2.97, 5.47, 23.26], [3.26, 3.27, 23.76], [3.13, 1.21, 24.03], [5.08, 0.34, 24.0], [4.97, 6.22, 23.99], [0.24, 5.39, 24.13], [0.07, 3.33, 24.49], [0.21, 1.02, 24.83], [4.84, 4.29, 24.63], [1.96, 3.45, 25.26], [0.88, 8.71, 6.95], [4.66, 7.84, 7.4], [2.62, 11.07, 7.49], [2.64, 8.8, 7.84], [2.48, 6.68, 7.88], [0.99, 12.46, 8.12], [4.41, 11.75, 8.4], [6.37, 10.86, 8.1], [6.26, 8.8, 8.38], [6.48, 6.64, 8.91], [4.26, 9.76, 9.1], [1.45, 8.93, 9.45], [0.74, 12.74, 10.09], [4.72, 12.02, 10.48], [6.02, 8.6, 10.67], [2.72, 12.96, 11.02], [2.53, 10.91, 11.17], [4.5, 9.97, 11.26], [1.21, 9.34, 11.44], [3.17, 8.42, 11.57], [6.21, 12.96, 11.71], [6.47, 10.76, 12.04], [0.97, 7.32, 12.22], [1.4, 13.1, 12.6], [4.28, 10.39, 13.28], [1.46, 9.6, 13.66], [5.99, 12.74, 13.85], [6.24, 10.52, 14.18], [6.04, 8.49, 14.33], [1.23, 7.58, 14.44], [4.73, 6.92, 14.6], [3.16, 12.58, 14.71], [2.96, 10.54, 14.86], [3.22, 8.33, 15.19], [0.97, 11.47, 15.38], [4.93, 10.68, 15.76], [1.03, 7.97, 16.45], [4.98, 7.18, 16.82], [2.74, 10.32, 17.01], [2.99, 8.1, 17.35], [6.04, 12.64, 17.5], [1.23, 11.73, 17.61], [4.73, 11.07, 17.77], [-0.09, 10.16, 17.87], [6.49, 8.13, 18.03], [3.22, 12.48, 18.36], [4.5, 9.05, 18.55], [1.68, 8.26, 18.93], [1.03, 12.12, 19.61], [4.97, 11.34, 19.98], [6.26, 7.92, 20.15], [2.98, 12.26, 20.54], [2.78, 10.24, 20.65], [4.74, 9.33, 20.81], [1.45, 8.68, 20.97], [3.42, 7.75, 21.0], [6.47, 12.28, 21.23], [-0.05, 10.07, 21.54], [1.24, 6.65, 21.7], [1.66, 12.52, 22.1], [4.51, 9.72, 22.76], [1.76, 8.87, 23.12], [6.25, 12.07, 23.33], [6.45, 9.83, 23.78], [6.32, 7.78, 23.77], [1.55, 6.92, 23.9], [1.49, 12.76, 24.13], [3.49, 11.89, 24.11], [3.26, 9.85, 24.41], [3.47, 7.57, 24.63], [1.27, 10.79, 24.68], [5.12, 9.88, 25.27], [4.79, 0.38, 43.45], [2.36, 12.16, 43.44], [4.66, 8.46, 42.09], [3.44, 12.84, 42.23], [2.68, 1.17, 42.24], [4.48, 11.38, 42.24], [2.4, 12.12, 40.95], [4.77, 0.42, 40.95], [2.44, 2.63, 39.78], [4.71, 9.91, 39.77], [2.36, 10.65, 38.57], [5.74, 10.65, 38.53], [4.69, 12.08, 38.54], [2.47, 0.46, 38.54], [4.7, 9.91, 37.3], [2.45, 2.64, 37.3], [4.75, 0.45, 36.19], [2.4, 12.09, 36.19], [4.66, 8.46, 34.95], [3.44, 12.84, 34.95], [2.65, 1.13, 34.95], [4.5, 11.41, 34.95], [2.4, 12.1, 33.71], [4.75, 0.45, 33.71], [2.44, 2.63, 32.61], [4.7, 9.9, 32.61], [2.34, 10.65, 31.44], [5.73, 10.65, 31.36], [4.69, 12.1, 31.34], [2.48, 0.42, 31.39], [4.66, 9.96, 30.11], [2.46, 2.55, 30.11], [4.69, 0.56, 28.81], [2.34, 12.25, 28.87], [-0.04, 12.94, 27.9], [3.35, 12.97, 27.59], [2.62, 1.3, 27.56], [4.37, 11.51, 27.57], [2.14, 12.37, 26.36], [4.75, 0.41, 26.2], [0.18, 4.76, 43.45], [4.8, 3.4, 43.44], [0.06, 12.84, 42.09], [5.88, 4.08, 42.23], [4.85, 5.54, 42.24], [0.15, 2.62, 42.24], [4.84, 3.37, 40.95], [0.16, 4.8, 40.95], [4.61, 7.0, 39.78], [0.37, 1.16, 39.77], [4.8, 1.9, 38.57], [1.41, 1.89, 38.53], [0.35, 3.33, 38.54], [4.64, 4.84, 38.54], [0.37, 1.15, 37.3], [4.61, 7.01, 37.3], [0.14, 4.82, 36.19], [4.84, 3.34, 36.19], [0.05, 12.84, 34.95], [5.88, 4.08, 34.95], [4.82, 5.51, 34.95], [0.17, 2.66, 34.95], [4.84, 3.34, 33.71], [0.14, 4.82, 33.71], [4.61, 7.01, 32.61], [0.37, 1.15, 32.61], [4.79, 1.89, 31.47], [1.42, 1.86, 31.37], [0.36, 3.3, 31.31], [4.63, 4.85, 31.38], [0.36, 1.07, 30.17], [4.64, 7.01, 30.11], [0.09, 4.91, 28.94], [4.8, 3.42, 29.18], [2.47, 4.05, 27.9], [5.83, 3.96, 27.85], [4.79, 5.39, 27.56], [0.17, 2.56, 28.01], [4.86, 2.95, 26.76], [0.07, 4.48, 26.48], [2.35, 9.14, 43.45], [0.19, 7.78, 43.44], [2.5, 4.09, 42.09], [1.28, 8.46, 42.23], [0.24, 9.92, 42.24], [2.31, 7.0, 42.24], [0.23, 7.74, 40.95], [2.33, 9.17, 40.95], [0.0, 11.38, 39.78], [2.54, 5.54, 39.77], [0.19, 6.28, 38.57], [3.58, 6.27, 38.53], [2.52, 7.7, 38.54], [0.03, 9.22, 38.54], [2.54, 5.53, 37.3], [0.01, 11.39, 37.3], [2.31, 9.2, 36.19], [0.23, 7.71, 36.19], [2.49, 4.09, 34.95], [1.27, 8.46, 34.95], [0.21, 9.89, 34.95], [2.33, 7.03, 34.95], [0.23, 7.72, 33.71], [2.31, 9.2, 33.71], [0.0, 11.39, 32.61], [2.54, 5.53, 32.61], [0.19, 6.25, 31.44], [3.58, 6.28, 31.37], [2.52, 7.72, 31.35], [0.0, 9.2, 31.28], [2.53, 5.57, 30.11], [-0.0, 11.35, 30.07], [2.35, 9.08, 28.95], [0.43, 7.48, 28.47], [4.88, 8.59, 27.9], [1.57, 8.43, 27.5], [0.43, 9.81, 27.48], [2.68, 7.04, 27.47], [0.87, 7.78, 25.91], [2.75, 9.43, 26.51]], "relaxed_positions_A": [[4.4, 2.14, 6.95], [1.41, 1.27, 7.4], [6.15, 4.51, 7.49], [6.16, 2.23, 7.84], [6.01, 0.11, 7.88], [4.51, 5.89, 8.12], [1.16, 5.18, 8.4], [3.12, 4.3, 8.1], [3.01, 2.24, 8.38], [3.23, 0.07, 8.91], [1.01, 3.2, 9.1], [4.98, 2.36, 9.45], [4.26, 6.18, 10.09], [1.47, 5.46, 10.48], [2.77, 2.03, 10.67], [6.24, 6.39, 11.02], [6.05, 4.34, 11.17], [1.25, 3.4, 11.26], [4.73, 2.78, 11.44], [6.7, 1.85, 11.57], [2.96, 6.4, 11.71], [3.22, 4.19, 12.04], [4.5, 0.75, 12.22], [4.93, 6.53, 12.6], [1.03, 3.82, 13.28], [4.98, 3.03, 13.66], [2.74, 6.17, 13.85], [2.99, 3.96, 14.18], [2.79, 1.92, 14.33], [4.75, 1.02, 14.44], [1.48, 0.35, 14.6], [-0.09, 6.01, 14.71], [6.49, 3.98, 14.86], [-0.03, 1.76, 15.19], [4.5, 4.9, 15.38], [1.68, 4.11, 15.76], [4.55, 1.4, 16.45], [1.73, 0.62, 16.82], [6.26, 3.75, 17.01], [6.51, 1.54, 17.35], [2.79, 6.07, 17.5], [4.75, 5.17, 17.61], [1.48, 4.5, 17.77], [3.44, 3.6, 17.87], [3.24, 1.56, 18.03], [-0.03, 5.91, 18.36], [1.25, 2.48, 18.55], [5.2, 1.7, 18.93], [4.55, 5.55, 19.61], [1.72, 4.76, 19.99], [3.01, 1.33, 20.18], [6.51, 5.69, 20.49], [6.31, 3.66, 20.68], [1.49, 2.74, 20.78], [5.0, 2.08, 20.96], [0.18, 1.17, 21.01], [3.21, 5.71, 21.17], [3.48, 3.47, 21.54], [4.77, 0.07, 21.74], [5.18, 5.9, 22.05], [1.26, 3.09, 22.8], [5.29, 2.27, 23.17], [2.97, 5.45, 23.26], [3.27, 3.25, 23.74], [3.12, 1.2, 24.04], [5.08, 0.32, 23.95], [4.95, 6.19, 24.0], [0.24, 5.37, 24.18], [0.07, 3.3, 24.43], [0.18, 0.99, 24.85], [4.82, 4.26, 24.66], [1.96, 3.4, 25.26], [0.88, 8.71, 6.95], [4.66, 7.84, 7.4], [2.62, 11.07, 7.49], [2.64, 8.8, 7.84], [2.48, 6.68, 7.88], [0.99, 12.46, 8.12], [4.41, 11.75, 8.4], [6.37, 10.86, 8.1], [6.26, 8.8, 8.38], [6.48, 6.64, 8.91], [4.26, 9.76, 9.1], [1.45, 8.93, 9.45], [0.74, 12.74, 10.09], [4.72, 12.02, 10.48], [6.02, 8.6, 10.67], [2.72, 12.96, 11.02], [2.53, 10.91, 11.17], [4.5, 9.97, 11.26], [1.21, 9.34, 11.44], [3.17, 8.42, 11.57], [6.21, 12.96, 11.71], [6.47, 10.76, 12.04], [0.97, 7.32, 12.22], [1.4, 13.1, 12.6], [4.28, 10.39, 13.28], [1.46, 9.6, 13.66], [5.99, 12.74, 13.85], [6.24, 10.52, 14.18], [6.04, 8.49, 14.33], [1.23, 7.58, 14.44], [4.73, 6.92, 14.6], [3.16, 12.58, 14.71], [2.96, 10.54, 14.86], [3.22, 8.33, 15.19], [0.97, 11.47, 15.38], [4.93, 10.68, 15.76], [1.03, 7.97, 16.45], [4.98, 7.18, 16.82], [2.74, 10.32, 17.01], [2.99, 8.1, 17.35], [6.04, 12.64, 17.5], [1.23, 11.73, 17.61], [4.73, 11.07, 17.77], [-0.09, 10.16, 17.87], [6.49, 8.13, 18.03], [3.22, 12.48, 18.36], [4.5, 9.05, 18.55], [1.68, 8.26, 18.93], [1.03, 12.12, 19.61], [4.97, 11.34, 19.99], [6.26, 7.9, 20.17], [2.99, 12.26, 20.51], [2.77, 10.23, 20.67], [4.74, 9.31, 20.78], [1.46, 8.68, 20.95], [3.42, 7.75, 21.02], [6.47, 12.27, 21.2], [-0.06, 10.06, 21.54], [1.23, 6.64, 21.73], [1.67, 12.5, 22.1], [4.51, 9.68, 22.77], [1.73, 8.88, 23.13], [6.24, 12.05, 23.32], [6.44, 9.82, 23.77], [6.32, 7.77, 23.86], [1.55, 6.9, 23.87], [1.48, 12.76, 24.09], [3.49, 11.87, 24.12], [3.25, 9.84, 24.38], [3.44, 7.53, 24.66], [1.26, 10.79, 24.71], [5.11, 9.86, 25.29], [4.8, 0.4, 43.4], [2.37, 12.17, 43.39], [4.68, 8.48, 42.04], [3.46, 12.85, 42.18], [2.69, 1.18, 42.19], [4.5, 11.39, 42.19], [2.41, 12.13, 40.9], [4.78, 0.43, 40.9], [2.46, 2.64, 39.73], [4.72, 9.93, 39.72], [2.37, 10.67, 38.52], [5.76, 10.66, 38.48], [4.7, 12.1, 38.49], [2.48, 0.47, 38.49], [4.72, 9.92, 37.24], [2.46, 2.65, 37.24], [4.76, 0.46, 36.14], [2.41, 12.1, 36.14], [4.67, 8.48, 34.9], [3.45, 12.85, 34.9], [2.66, 1.14, 34.9], [4.51, 11.42, 34.9], [2.41, 12.11, 33.66], [4.76, 0.46, 33.66], [2.46, 2.65, 32.56], [4.72, 9.92, 32.56], [2.37, 10.66, 31.29], [5.76, 10.66, 31.31], [4.7, 12.09, 31.3], [2.49, 0.44, 31.38], [4.71, 9.94, 30.06], [2.47, 2.56, 30.08], [4.7, 0.59, 28.81], [2.33, 12.3, 28.88], [-0.04, 12.96, 27.79], [3.35, 12.98, 27.58], [2.6, 1.3, 27.53], [4.38, 11.51, 27.62], [2.18, 12.31, 26.38], [4.75, 0.41, 26.23], [0.2, 4.78, 43.4], [4.81, 3.41, 43.39], [0.07, 12.86, 42.04], [5.9, 4.1, 42.18], [4.86, 5.56, 42.19], [0.16, 2.64, 42.19], [4.85, 3.38, 40.9], [0.17, 4.81, 40.9], [4.62, 7.02, 39.73], [0.39, 1.17, 39.72], [4.81, 1.91, 38.52], [1.42, 1.91, 38.48], [0.37, 3.34, 38.49], [4.65, 4.85, 38.49], [0.38, 1.16, 37.24], [4.63, 7.03, 37.24], [0.16, 4.84, 36.14], [4.85, 3.35, 36.14], [0.06, 12.86, 34.9], [5.89, 4.1, 34.9], [4.83, 5.52, 34.9], [0.18, 2.67, 34.9], [4.85, 3.35, 33.66], [0.16, 4.84, 33.66], [4.63, 7.03, 32.56], [0.38, 1.16, 32.56], [4.81, 1.87, 31.35], [1.43, 1.87, 31.33], [0.37, 3.3, 31.28], [4.66, 4.87, 31.38], [0.39, 1.06, 30.14], [4.65, 7.01, 30.08], [0.13, 4.92, 28.95], [4.79, 3.49, 29.23], [2.48, 4.05, 27.79], [5.83, 3.97, 27.88], [4.81, 5.41, 27.59], [0.15, 2.58, 28.08], [4.83, 2.96, 26.85], [0.06, 4.45, 26.5], [2.36, 9.15, 43.4], [0.21, 7.79, 43.39], [2.51, 4.1, 42.04], [1.29, 8.47, 42.18], [0.25, 9.94, 42.19], [2.33, 7.01, 42.19], [0.24, 7.76, 40.9], [2.34, 9.19, 40.9], [0.02, 11.39, 39.73], [2.55, 5.55, 39.72], [0.2, 6.29, 38.52], [3.59, 6.28, 38.48], [2.53, 7.72, 38.49], [0.04, 9.23, 38.49], [2.55, 5.54, 37.24], [0.02, 11.4, 37.24], [2.32, 9.21, 36.14], [0.25, 7.73, 36.14], [2.5, 4.1, 34.9], [1.29, 8.47, 34.9], [0.22, 9.9, 34.9], [2.35, 7.05, 34.9], [0.25, 7.73, 33.66], [2.32, 9.21, 33.66], [0.02, 11.4, 32.56], [2.55, 5.54, 32.56], [0.21, 6.28, 31.32], [3.6, 6.29, 31.33], [2.53, 7.71, 31.32], [0.03, 9.22, 31.28], [2.56, 5.55, 30.08], [0.02, 11.38, 30.05], [2.42, 9.11, 28.95], [0.42, 7.57, 28.57], [4.89, 8.59, 27.74], [1.55, 8.47, 27.53], [0.44, 9.87, 27.56], [2.64, 7.06, 27.5], [0.77, 7.83, 26.02], [2.71, 9.43, 26.51]], "largest_force_eV_per_A": 0.064}, "notes_on_the_results": {"warnings": ["The slab of ZrO₂ carries a field, by which its levels are put 0.19 eV higher at the interface than in its middle. The values are less sure for that."]}, "run_times": ["structure search with the learned potential PET-MAD and D3 (264 atoms): 826 s on 16 vCPUs (AMD EPYC).", "r²SCAN+rVV10 potentials and edges of a bulk crystal in our DFT code, 2 runs (8 to 12 atoms): 6 s each on 16 vCPUs (AMD EPYC).", "HSE06 band edges of a bulk crystal in our DFT code, 2 runs (8 to 12 atoms): 7 to 9 s each on 16 vCPUs (AMD EPYC).", "r²SCAN+rVV10 relaxation of a slab in our DFT code, 3 runs (120 to 264 atoms): 183 to 1,622 s each on 16 vCPUs (Intel Xeon).", "r²SCAN+rVV10 single point of a slab in our DFT code, 3 runs (120 to 264 atoms): 111 to 813 s each on 16 vCPUs (Intel Xeon)."]}